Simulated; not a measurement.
{"material": "R3c BiFeO₃(11-20) on Fm-3m Na₂S(110)", "family": "junctions of semiconductors and insulators", "design": {"substrate": "Na2S", "film": "BiFeO3", "fit": 1}, "method": "One abrupt interface between two stoichiometric slabs in vacuum, at 0 K, with the film strained to the substrate. Indices are on the axes of each space group's standard setting. Each crystal was relaxed beforehand in r²SCAN+rVV10 in VASP. The learned potential PET-MAD ranked its faces and endings, and with D3 chose the arrangement, and but for magnetic metals and some other magnets set the film's thinning and inner displacements and each slab's far face, which DFT holds as they are. r²SCAN+rVV10 in our DFT code (PAW, 480 eV, dipole correction) relaxed up to 6 Å on each side of the interface, and the same atoms of each slab alone, for up to three pairs of endings. The values are those of the pair with the highest work of separation less the cost of its two cuts, which is the potential's less what the bare slabs gain in DFT. That pair's bare film is then compared, by its shape, with a table, made once beforehand, of the substrates that this library's calculations relaxed for the same cut of its face. Here the most like of them lies clearly above the lowest in a cell that tiles this one, of those with no more paired anions. So the film is also started from that lowest slab, strained to fit, and relaxed and run in the same way as the search's. It ends 0.22 J/m² lower, so the work of separation, the film's bare levels and the dipole are that film's. The field that carries the film's band edges to the interface in the joined cell is still fitted with the search's own film. Band edges are those of the unstrained bulk crystals in HSE06, plus any spin–orbit shift, lined up by the atoms' potentials in each slab's middle, and followed to the interface along any field there.", "check_against_measurements": {"summary": "The valence offsets were compared with published measurements on 103 pairs, whatever face was measured, and the conduction offsets on 40, many of them derived from measured gaps. They were 0.91 and 0.93 eV off (root mean square). Half of the valence offsets were within 0.38 eV, but 19 missed by over 1 eV, and the worst by 3.9 eV. Sorted afterwards, those with a face that is said to be made neutral by a partly filled plane, or with a warning of a field, did no better than predicting no change, and those with a gap of over 6 eV were about 1.2 eV off. The work and the dipole are unchecked. About a fifth of the library was added after this comparison: most of its magnets, ordered alloys and semimetals, every crystal of over 24 atoms, and those with Pr, Nd or a noble gas.", "properties": {"valence offset": {"bar": "missed, with a mean error in a change of 0.92 eV, against a bar of 0.35 and 1.76 for predicting no change", "least_change_taken_as_resolved": "0.95 eV"}, "conduction offset": {"bar": "missed, with a mean error in a change of 0.70 eV, against a bar of 0.35 and 1.42 for predicting no change", "least_change_taken_as_resolved": "0.95 eV"}}}, "known_limit": "Our DFT code often warns that a k-mesh, which is shifted off Γ, lacks the crystal's symmetry. For 107 bulk crystals with that warning, the HSE06 gaps were within 0.1 eV of VASP's. Its effect on the slabs is untested.", "warnings": ["HSE06 can miss a magnet's gap by over 1 eV. It makes those of iron(III)'s and chromium(III)'s oxides too wide, and those of manganese(II)'s compounds too narrow.", "Nothing tests how far the two crystals would react in time, or whether this interface could be grown. Other faces, endings or oxygen contents can give very different values."], "caution": "Some of these results are doubtful; see the notes after them.", "substrate": {"formula": "Na2S", "space_group": "Fm-3m", "lattice_lengths_A": [6.476, 6.476, 6.476], "face": "(110)", "cells_in_the_ending": 1, "outer_planes_before_relaxing": "Na₂S, Na₂S at 2.3 Å", "on_the_relaxed_bare_face": "each element's outermost atom lies at a depth of 0.0 Å for Na and 0.0 Å for S", "hse06_gap_eV": 3.59, "r2scan_rvv10_gap_without_spin_orbit_coupling_eV": 3.07, "spin_orbit_coupling_included": false, "bare_ionisation_energy_eV": 5.49, "bare_electron_affinity_eV": 1.9}, "film": {"formula": "BiFeO3", "space_group": "R3c", "lattice_lengths_A": [5.558, 5.558, 13.717], "face": "(11-20)", "cells_in_the_ending": 1, "outer_planes_before_relaxing": "O₂, O at 0.9 Å, Bi₂Fe₂ at 1.3 Å, O at 1.7 Å (the cut goes through a plane of O₃, and leaves it partly filled, with O₂)", "on_the_relaxed_bare_face": "each element's outermost atom lies at a depth of 0.0 Å for O, 0.6 Å for Bi and 1.2 Å for Fe", "space_group_note": "The group is that without the spins. The cell was relaxed in a magnetic order of lower symmetry.", "note": "The lattice lengths are the unstrained crystal's, and the bare levels the strained film's.", "hse06_gap_eV": 3.37, "r2scan_rvv10_gap_without_spin_orbit_coupling_eV": 1.89, "spin_orbit_coupling_included": false, "bare_ionisation_energy_eV": 6.09, "bare_electron_affinity_eV": 2.72}, "fit": "2 cells of BiFeO₃(11-20) on 3 of Na₂S(110), with [2-201] along [1-1-2], in 89.0 Å² and 212 atoms; the film is strained by +0.9% and +0.1% in the plane and −0.3% along its normal", "values": {"valence_offset_eV": 0.06, "conduction_offset_eV": -0.15, "work_of_separation_J_per_m2": 0.83, "shortest_distance_across_A": 2.14, "interface_dipole_eV": 0.67, "alignment": "between types I and II, as the two valence edges are nearly level"}, "standard_errors": {}, "definitions": {"valence_offset_eV": "The film's valence edge less the substrate's.", "conduction_offset_eV": "The film's conduction edge less the substrate's.", "work_of_separation_J_per_m2": "The energy to part the interface into two relaxed slabs, with the film still strained.", "shortest_distance_across_A": "The shortest distance between an atom of the substrate and one of the film.", "interface_dipole_eV": "How far joining raises the film's levels against the substrate's, from where a common vacuum level puts them."}, "search": ["the learned potential PET-MAD, with D3's dispersion, relaxed 48 placings of 3 pairs of endings, and has a work of separation of 1.18 J/m² for this one, against its own bare slabs", "Na₂S ends, before relaxing and in one cell of its face, in Na₂S, Na₂S at 2.3 Å", "BiFeO₃ ends, before relaxing and in one cell of its face, in O₂, O at 0.9 Å, Bi₂Fe₂ at 1.3 Å, O at 1.7 Å (the cut goes through a plane of O₃, and leaves it partly filled, with O₂)", "the potential has no spin, and was given Ga in place of Fe"], "other_endings": ["with BiFeO₃ ending in O, O at 0.4 Å, O at 1.1 Å, Bi₂Fe₂ at 1.5 Å (the cut goes through a plane of O₃, and leaves it partly filled, with O), the search's own cells rank 0.23 J/m² behind in the same DFT, and that pair was taken no further", "with BiFeO₃ ending in O, O at 0.4 Å, O at 1.3 Å, Bi₂Fe₂ at 1.7 Å (the cut goes through a plane of O₂, and leaves it partly filled, with O), the search's own cells rank 0.26 J/m² behind in the same DFT, and that pair was taken no further"], "bonding": "shortest distance across 2.14 Å (O–Na, the film's atom first); contacts within 1.17 times their covalent radii and 0.7 Å of both atoms' shortest: O–Na 7.9 per nm² at 2.14–2.40 Å, Fe–S 1.1 per nm² at 2.41 Å, Bi–S 1.1 per nm² at 2.61 Å", "magnetism": ["bulk BiFeO₃ is antiferromagnetic, with 4.0 µB on Fe, which came lowest from 6 collinear starts in VASP's r²SCAN before it was relaxed, by 89 meV for each magnetic atom; longer and non-collinear orders weren't tried, and the real crystal's may differ", "in our DFT code's spheres, which differ from VASP's, its magnetic atoms nearest the interface have 3.5 to 3.6 µB on Fe, against 3.4 to 3.6 µB on Fe at the bare face; inside the slab they have 3.7 µB on Fe", "BiFeO₃'s cells are counted as magnetic ones, and its slab's moments needn't cancel", "BiFeO₃'s edges leave out spin–orbit coupling", "with spins started as in the bulk, the joined cell has 0.0 µB, and its parts 0.0"], "moments_of_the_structures_atoms_bohr_magnetons": [0.0, -0.0, 0.0, -0.0, -0.0, -0.0, 0.0, -0.0, -0.0, 0.0, 0.0, -0.0, 0.0, -0.0, -0.0, -0.0, -0.0, -0.0, 0.0, -0.0, -0.0, 0.0, 0.0, -0.1, -0.0, -0.0, 0.0, 0.0, -0.0, 0.0, -0.0, 0.0, -0.0, -0.0, -0.0, 0.0, -0.0, 0.0, -0.0, -0.0, -0.0, 0.0, 0.0, 0.0, -0.0, -0.0, -0.0, 0.02, -0.0, 0.0, 0.0, -0.0, 0.0, 0.0, -0.0, -0.0, 0.0, -0.0, 0.0, -0.0, -0.0, -0.0, -0.0, -0.0, 0.0, -0.0, -0.0, -0.0, -0.0, 0.0, -0.0, -0.0, -0.19, 0.23, -0.18, -0.0, -0.0, 3.45, -3.48, 0.03, 0.17, 0.08, 0.02, -0.05, -0.08, -0.0, 0.0, 3.66, -3.73, 0.06, 0.07, 0.04, -0.07, -0.05, -0.07, -0.0, 0.0, 3.73, -3.73, 0.07, 0.06, 0.07, -0.07, -0.05, -0.07, -0.0, 0.0, 3.73, -3.73, 0.07, 0.05, 0.07, -0.07, -0.05, -0.07, -0.0, 0.0, 3.74, -3.72, 0.08, 0.1, 0.03, -0.05, -0.03, -0.06, -0.0, 0.0, 3.7, -3.69, 0.09, 0.04, -0.04, -0.12, -0.11, -0.04, 0.0, 0.0, 3.54, -3.5, 0.17, -0.22, 0.16, -0.19, 0.23, -0.18, -0.0, -0.0, 3.45, -3.48, 0.03, 0.17, 0.08, 0.02, -0.05, -0.08, -0.0, 0.0, 3.66, -3.73, 0.06, 0.07, 0.04, -0.07, -0.05, -0.07, -0.0, 0.0, 3.73, -3.73, 0.07, 0.05, 0.07, -0.07, -0.06, -0.07, -0.0, 0.0, 3.73, -3.73, 0.07, 0.06, 0.06, -0.07, -0.05, -0.08, -0.0, 0.0, 3.74, -3.73, 0.09, 0.05, 0.08, -0.04, -0.07, -0.04, -0.0, 0.0, 3.7, -3.7, 0.04, 0.05, 0.16, -0.08, -0.12, -0.03, -0.0, 0.0, 3.6, -3.56, 0.16, -0.2, 0.19], "structure": {"cell_A": [[4.579, 6.476, 0.0], [-9.158, 6.476, 0.0], [0.0, 0.0, 50.4]], "symbols": "Na Na S Na Na S Na Na S Na Na S Na Na S Na Na S Na Na S Na Na S Na Na S Na Na S Na Na S Na Na S Na Na S Na Na S Na Na S Na Na S Na Na S Na Na S Na Na S Na Na S Na Na S Na Na S Na Na S Na Na S O O O Bi Bi Fe Fe O O O O O O Bi Bi Fe Fe O O O O O O Bi Bi Fe Fe O O O O O O Bi Bi Fe Fe O O O O O O Bi Bi Fe Fe O O O O O O Bi Bi Fe Fe O O O O O O Bi Bi Fe Fe O O O O O O Bi Bi Fe Fe O O O O O O Bi Bi Fe Fe O O O O O O Bi Bi Fe Fe O O O O O O Bi Bi Fe Fe O O O O O O Bi Bi Fe Fe O O O O O O Bi Bi Fe Fe O O O O O O Bi Bi Fe Fe O O O", "substrate_atoms": 72, "positions_from_the_learned_potential_A": [[-4.58, 11.2, 6.85], [-4.58, 8.22, 6.84], [-2.28, 9.71, 6.87], [-2.29, 8.1, 9.1], [-2.29, 11.33, 9.1], [-4.58, 6.48, 9.02], [-4.58, 11.33, 11.37], [-4.58, 8.09, 11.37], [-2.29, 9.71, 11.37], [-2.29, 8.09, 13.66], [-6.87, 4.86, 13.66], [-4.58, 6.48, 13.66], [-4.58, 11.33, 15.95], [-4.58, 8.09, 15.95], [-2.29, 9.71, 15.95], [-2.29, 8.09, 18.24], [-2.29, 11.33, 18.24], [-4.58, 6.48, 18.24], [-4.62, 11.33, 20.53], [-4.59, 8.16, 20.57], [-2.26, 9.73, 20.53], [-2.24, 8.16, 22.84], [-6.9, 4.93, 22.82], [-4.64, 6.71, 23.05], [0.0, 4.72, 6.85], [0.0, 1.75, 6.84], [-6.86, 9.71, 6.87], [-6.87, 8.1, 9.1], [2.29, 4.85, 9.1], [-0.0, 0.0, 9.02], [0.0, 4.86, 11.37], [-0.0, 1.62, 11.37], [2.29, 3.24, 11.37], [-6.87, 8.09, 13.66], [2.29, 4.86, 13.66], [0.0, 0.0, 13.66], [0.0, 4.86, 15.95], [0.0, 1.62, 15.95], [-6.87, 9.71, 15.95], [-6.87, 8.09, 18.24], [2.29, 4.86, 18.24], [0.0, 0.0, 18.24], [0.06, 4.75, 20.44], [0.02, 1.59, 20.5], [-6.85, 9.68, 20.49], [-7.06, 8.1, 22.8], [2.31, 4.76, 23.1], [-4.55, 12.91, 22.67], [-4.58, 4.72, 6.85], [0.0, 8.22, 6.84], [-2.28, 3.24, 6.87], [-2.29, 1.63, 9.1], [-2.29, 4.85, 9.1], [-0.0, 6.48, 9.02], [-4.58, 4.86, 11.37], [0.0, 8.09, 11.37], [-2.29, 3.24, 11.37], [-2.29, 1.62, 13.66], [-2.29, 4.86, 13.66], [-0.0, 6.48, 13.66], [-4.58, 4.86, 15.95], [0.0, 8.09, 15.95], [-2.29, 3.24, 15.95], [-2.29, 1.62, 18.24], [-2.29, 4.86, 18.24], [-0.0, 6.48, 18.24], [-4.61, 4.87, 20.52], [0.0, 8.14, 20.45], [-2.32, 3.27, 20.52], [2.37, 7.93, 22.68], [-2.29, 4.97, 22.68], [0.07, 6.39, 22.55], [-5.1, 7.82, 43.39], [-4.64, 12.24, 43.56], [0.64, 1.88, 43.14], [-7.42, 6.66, 42.73], [-5.06, 9.61, 42.25], [3.36, 6.17, 42.25], [0.69, 3.53, 42.5], [2.26, 4.62, 42.24], [-6.59, 8.56, 41.12], [-1.95, 10.75, 41.23], [-4.32, 12.37, 40.9], [-4.36, 6.87, 40.67], [-4.21, 9.48, 40.04], [1.93, 4.61, 39.61], [-0.31, 1.4, 39.65], [-5.74, 7.83, 39.63], [-3.36, 11.18, 39.69], [-6.61, 6.15, 39.26], [-1.97, 10.05, 38.54], [-6.55, 9.03, 38.34], [-4.24, 7.42, 38.16], [-4.29, 11.69, 38.02], [0.31, 1.32, 37.26], [-7.18, 6.26, 36.89], [-4.89, 9.5, 36.89], [3.49, 6.25, 36.9], [1.2, 3.01, 36.89], [2.61, 4.56, 36.52], [-6.58, 8.46, 35.76], [-1.95, 10.65, 35.62], [-4.24, 12.27, 35.39], [-4.29, 6.83, 35.25], [-4.26, 9.42, 34.49], [1.98, 4.64, 34.12], [-0.31, 1.4, 34.12], [-5.67, 7.87, 34.13], [-3.38, 11.1, 34.12], [-6.55, 6.18, 33.75], [-2.0, 10.08, 32.99], [-6.53, 9.04, 32.85], [-4.24, 7.42, 32.62], [-4.29, 11.69, 32.48], [0.31, 1.32, 31.72], [-7.18, 6.26, 31.35], [-4.89, 9.5, 31.35], [3.49, 6.25, 31.35], [1.2, 3.01, 31.35], [2.61, 4.56, 30.98], [-6.58, 8.46, 30.22], [-1.99, 10.71, 30.1], [-4.26, 12.21, 29.87], [-4.29, 6.76, 29.65], [-4.31, 9.28, 28.89], [1.95, 4.8, 28.59], [-0.36, 1.38, 28.71], [-5.73, 8.0, 28.57], [-3.43, 10.93, 28.66], [-6.47, 6.34, 28.06], [-2.02, 10.08, 27.58], [-6.54, 9.18, 27.25], [-4.08, 7.54, 26.6], [-4.25, 11.66, 27.1], [0.08, 1.38, 26.17], [-7.33, 6.26, 25.99], [-5.08, 9.99, 25.62], [3.05, 6.96, 25.74], [1.09, 2.96, 26.05], [2.88, 5.23, 25.28], [-7.07, 9.35, 24.56], [-2.68, 10.83, 24.93], [-0.52, 4.58, 43.39], [-0.06, 9.0, 43.56], [-3.94, 5.11, 43.14], [-2.84, 3.42, 42.73], [-0.48, 6.37, 42.25], [-1.21, 9.4, 42.25], [-3.89, 6.77, 42.5], [-2.32, 7.86, 42.24], [-2.01, 5.32, 41.12], [2.63, 7.51, 41.23], [0.26, 9.13, 40.9], [0.22, 3.64, 40.67], [0.37, 6.24, 40.04], [-2.65, 7.84, 39.61], [-4.88, 4.64, 39.65], [-1.16, 4.59, 39.63], [1.21, 7.94, 39.69], [-2.03, 2.92, 39.26], [2.6, 6.81, 38.54], [-1.98, 5.79, 38.34], [0.34, 4.18, 38.16], [0.29, 8.45, 38.02], [-4.26, 4.56, 37.26], [-2.6, 3.02, 36.89], [-0.31, 6.26, 36.89], [-1.09, 9.49, 36.9], [-3.38, 6.25, 36.89], [-1.97, 7.8, 36.52], [-2.0, 5.22, 35.76], [2.63, 7.42, 35.62], [0.34, 9.03, 35.39], [0.29, 3.59, 35.25], [0.31, 6.18, 34.49], [-2.6, 7.88, 34.12], [-4.89, 4.64, 34.12], [-1.09, 4.63, 34.13], [1.2, 7.87, 34.12], [-1.97, 2.94, 33.75], [2.58, 6.84, 32.99], [-1.95, 5.8, 32.85], [0.34, 4.18, 32.62], [0.29, 8.45, 32.48], [-4.26, 4.56, 31.72], [-2.6, 3.02, 31.35], [-0.31, 6.26, 31.35], [-1.09, 9.49, 31.35], [-3.38, 6.25, 31.35], [-1.97, 7.8, 30.98], [-2.0, 5.22, 30.22], [2.59, 7.38, 30.12], [0.3, 9.09, 29.89], [0.33, 3.64, 29.72], [0.24, 6.25, 28.9], [-2.66, 7.55, 28.35], [-4.88, 4.57, 28.63], [-1.06, 4.66, 28.63], [1.11, 7.96, 28.53], [-1.91, 2.92, 28.36], [2.49, 6.94, 27.56], [-2.34, 5.47, 27.54], [0.3, 4.27, 27.06], [0.32, 8.9, 27.09], [-4.52, 4.66, 25.76], [-2.59, 3.56, 26.14], [-0.2, 6.69, 25.14], [-1.35, 9.86, 25.85], [-3.79, 6.35, 25.22], [-1.36, 8.38, 24.82], [-2.15, 5.66, 24.75], [1.91, 8.05, 24.83]], "relaxed_positions_A": [[-4.58, 11.2, 6.85], [-4.58, 8.22, 6.84], [-2.28, 9.71, 6.87], [-2.29, 8.1, 9.1], [-2.29, 11.33, 9.1], [-4.58, 6.48, 9.02], [-4.58, 11.33, 11.37], [-4.58, 8.09, 11.37], [-2.29, 9.71, 11.37], [-2.29, 8.09, 13.66], [-6.87, 4.86, 13.66], [-4.58, 6.48, 13.66], [-4.58, 11.33, 15.95], [-4.58, 8.09, 15.95], [-2.29, 9.71, 15.95], [-2.29, 8.09, 18.24], [-2.29, 11.33, 18.24], [-4.58, 6.48, 18.24], [-4.62, 11.33, 20.55], [-4.58, 8.15, 20.56], [-2.27, 9.73, 20.55], [-2.24, 8.16, 22.85], [-6.89, 4.9, 22.85], [-4.6, 6.67, 23.0], [0.0, 4.72, 6.85], [0.0, 1.75, 6.84], [-6.86, 9.71, 6.87], [-6.87, 8.1, 9.1], [2.29, 4.85, 9.1], [-0.0, 0.0, 9.02], [0.0, 4.86, 11.37], [0.0, 1.62, 11.37], [2.29, 3.24, 11.37], [-6.87, 8.09, 13.66], [2.29, 4.86, 13.66], [0.0, 0.0, 13.66], [0.0, 4.86, 15.95], [0.0, 1.62, 15.95], [-6.87, 9.71, 15.95], [-6.87, 8.09, 18.24], [2.29, 4.86, 18.24], [0.0, 0.0, 18.24], [0.06, 4.74, 20.42], [0.02, 1.58, 20.51], [-6.85, 9.68, 20.49], [-7.01, 8.06, 22.76], [2.33, 4.71, 23.09], [-4.56, 12.9, 22.76], [-4.58, 4.72, 6.85], [0.0, 8.22, 6.84], [-2.28, 3.24, 6.87], [-2.29, 1.63, 9.1], [-2.29, 4.85, 9.1], [-0.0, 6.48, 9.02], [-4.58, 4.86, 11.37], [0.0, 8.09, 11.37], [-2.29, 3.24, 11.37], [-2.29, 1.62, 13.66], [-2.29, 4.86, 13.66], [0.0, 6.48, 13.66], [-4.58, 4.86, 15.95], [0.0, 8.09, 15.95], [-2.29, 3.24, 15.95], [-2.29, 1.62, 18.24], [-2.29, 4.86, 18.24], [0.0, 6.48, 18.24], [-4.61, 4.89, 20.54], [0.0, 8.14, 20.45], [-2.31, 3.26, 20.53], [2.37, 7.95, 22.71], [-2.29, 4.96, 22.67], [0.09, 6.37, 22.55], [-5.12, 7.84, 43.42], [-4.65, 12.26, 43.59], [0.62, 1.9, 43.17], [-7.44, 6.68, 42.77], [-5.08, 9.63, 42.28], [3.35, 6.19, 42.28], [0.68, 3.56, 42.53], [2.24, 4.64, 42.28], [-6.61, 8.58, 41.16], [-1.97, 10.77, 41.27], [-4.34, 12.39, 40.94], [-4.38, 6.9, 40.71], [-4.23, 9.5, 40.07], [1.92, 4.63, 39.65], [-0.32, 1.42, 39.68], [-5.76, 7.85, 39.66], [-3.38, 11.2, 39.73], [-6.62, 6.18, 39.3], [-1.99, 10.07, 38.57], [-6.57, 9.05, 38.38], [-4.26, 7.44, 38.19], [-4.3, 11.71, 38.06], [0.3, 1.35, 37.3], [-7.19, 6.28, 36.93], [-4.9, 9.52, 36.92], [3.47, 6.27, 36.93], [1.18, 3.03, 36.92], [2.59, 4.58, 36.56], [-6.6, 8.48, 35.79], [-1.97, 10.68, 35.66], [-4.26, 12.29, 35.42], [-4.3, 6.85, 35.28], [-4.28, 9.44, 34.53], [1.97, 4.66, 34.16], [-0.32, 1.42, 34.15], [-5.69, 7.89, 34.16], [-3.4, 11.13, 34.15], [-6.57, 6.2, 33.79], [-2.02, 10.1, 33.02], [-6.55, 9.06, 32.89], [-4.26, 7.44, 32.65], [-4.3, 11.71, 32.51], [0.3, 1.35, 31.76], [-7.19, 6.28, 31.39], [-4.9, 9.52, 31.38], [3.47, 6.27, 31.39], [1.18, 3.03, 31.38], [2.59, 4.58, 31.01], [-6.6, 8.48, 30.25], [-1.98, 10.78, 30.13], [-4.26, 12.29, 29.89], [-4.32, 6.78, 29.63], [-4.34, 9.36, 28.96], [1.92, 4.8, 28.57], [-0.37, 1.41, 28.71], [-5.73, 8.01, 28.6], [-3.43, 10.99, 28.66], [-6.51, 6.31, 28.04], [-2.05, 10.06, 27.6], [-6.53, 9.2, 27.25], [-4.08, 7.59, 26.63], [-4.28, 11.68, 27.04], [0.1, 1.42, 26.18], [-7.31, 6.25, 25.96], [-5.05, 9.97, 25.63], [3.12, 6.9, 25.73], [1.13, 3.0, 26.01], [2.78, 5.16, 25.32], [-7.0, 9.27, 24.53], [-2.68, 10.78, 24.96], [-0.54, 4.6, 43.42], [-0.07, 9.03, 43.59], [-3.96, 5.14, 43.17], [-2.86, 3.44, 42.77], [-0.5, 6.39, 42.28], [-1.23, 9.43, 42.28], [-3.9, 6.79, 42.53], [-2.34, 7.88, 42.28], [-2.03, 5.35, 41.16], [2.61, 7.53, 41.27], [0.24, 9.15, 40.94], [0.2, 3.66, 40.71], [0.35, 6.26, 40.07], [-2.66, 7.87, 39.65], [-4.9, 4.66, 39.68], [-1.18, 4.61, 39.66], [1.2, 7.96, 39.73], [-2.05, 2.94, 39.3], [2.59, 6.84, 38.57], [-1.99, 5.81, 38.38], [0.32, 4.2, 38.19], [0.28, 8.47, 38.06], [-4.28, 4.58, 37.3], [-2.61, 3.04, 36.93], [-0.32, 6.28, 36.92], [-1.11, 9.51, 36.93], [-3.4, 6.27, 36.92], [-1.99, 7.82, 36.56], [-2.02, 5.24, 35.79], [2.61, 7.44, 35.66], [0.32, 9.06, 35.42], [0.28, 3.62, 35.28], [0.3, 6.2, 34.53], [-2.61, 7.9, 34.16], [-4.9, 4.66, 34.15], [-1.11, 4.65, 34.16], [1.18, 7.89, 34.15], [-1.99, 2.96, 33.79], [2.56, 6.86, 33.02], [-1.97, 5.82, 32.89], [0.32, 4.2, 32.65], [0.28, 8.47, 32.51], [-4.28, 4.58, 31.76], [-2.61, 3.04, 31.39], [-0.32, 6.28, 31.38], [-1.11, 9.51, 31.39], [-3.4, 6.27, 31.38], [-1.99, 7.82, 31.01], [-2.02, 5.24, 30.25], [2.57, 7.46, 30.14], [0.31, 9.15, 29.9], [0.31, 3.61, 29.74], [0.23, 6.27, 28.97], [-2.69, 7.59, 28.34], [-4.91, 4.6, 28.64], [-1.08, 4.7, 28.62], [1.1, 7.98, 28.55], [-1.93, 2.95, 28.31], [2.49, 6.91, 27.56], [-2.38, 5.53, 27.53], [0.3, 4.3, 27.07], [0.3, 8.91, 27.08], [-4.54, 4.7, 25.74], [-2.6, 3.51, 26.13], [-0.16, 6.63, 25.13], [-1.31, 9.82, 25.87], [-3.75, 6.35, 25.23], [-1.37, 8.3, 24.84], [-2.12, 5.59, 24.77], [1.91, 8.04, 24.87]], "largest_force_eV_per_A": 0.068}, "notes_on_the_results": {"warnings": ["BiFeO₃'s bare levels, and so the dipole, are those of its partly filled plane, and may be far from a real surface's. So may the line-up, where the crystals hardly bond.", "The crystals have begun to react or mix, and the values include that. These atoms have lost at least half of their shortest bonds to their own crystal, and are bonded to the other: 1 O of BiFeO₃ (from Fe to Na).", "Alone, the slab of BiFeO₃ has rearranged, moving an atom of O by 2.6 Å. Its bare levels are that slab's, and the work is measured against it.", "The joined cell is the search's own, and wasn't started again from the lower bare film, so it may not be the lowest. A lower one would have a higher work, and could have another line-up and dipole.", "The comparison with measurements had each search's own bare slabs and joined cell, so it doesn't test a work that is found this way."]}, "run_times": ["structure search with the learned potential PET-MAD and D3 (212 atoms): 707 s on 16 vCPUs (AMD EPYC).", "r²SCAN+rVV10 potentials and edges of a bulk crystal in our DFT code, 2 runs (3 to 10 atoms): 4 to 40 s each on 16 vCPUs (AMD EPYC).", "HSE06 band edges of a bulk crystal in our DFT code, 2 runs (3 to 10 atoms): 6 to 28 s each on 16 vCPUs (AMD EPYC).", "r²SCAN+rVV10 relaxation of a slab in our DFT code, 7 runs (72 to 212 atoms): 33 to 2,534 s each on 16 vCPUs (AMD EPYC, Intel Xeon).", "r²SCAN+rVV10 single point of a slab in our DFT code, 3 runs (212 atoms): 272 to 298 s each on 60 vCPUs (Intel Xeon).", "r²SCAN+rVV10 single point of a slab in our DFT code, 4 runs (72 to 140 atoms): 29 to 291 s each on 16 vCPUs (Intel Xeon).", "r²SCAN+rVV10 relaxation of the film that starts from the table's slab in our DFT code (140 atoms): 1,487 s on 16 vCPUs (Intel Xeon).", "r²SCAN+rVV10 single point of the film that starts from the table's slab in our DFT code (140 atoms): 265 s on 16 vCPUs (Intel Xeon).", "HSE06 band edges of Na₂S, at listed points and over the zone, in our DFT code (3 atoms): 6 s on 16 vCPUs (AMD EPYC).", "HSE06 band edges of BiFeO₃, at listed points and over the zone, in our DFT code (10 atoms): 37 s on 16 vCPUs (Intel Xeon)."]}